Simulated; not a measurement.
{"formula": "Ca2InS4", "space_group": "P-1", "property": "band gap", "method": {"name": "HSE06, without phonons or spin–orbit coupling, but for the values that name the coupling", "program": "dft", "known_error": "In our tests on 150 semiconductors to which it gave 1 to 4 eV, HSE06 missed the measured gap by 0.3 eV on average, and was up to about 1 eV too narrow in ionic ones."}, "notes": ["Coordinates of k are in the reciprocal axes of the conventional cell."], "structure": {"cell": {"a": 5.785, "b": 9.055, "c": 12.75, "alpha": 82.27, "beta": 89.87, "gamma": 90.12}, "sites": [["Ca", "2i", 0.2436, 0.092, 0.3792], ["Ca", "2i", 0.2495, 0.629, 0.5572], ["Ca", "2i", 0.2508, 0.3805, 0.9526], ["Ca", "2i", 0.2501, 0.8169, 0.8251], ["In", "2i", 0.2059, 0.8609, 0.1486], ["In", "2i", 0.3099, 0.1932, 0.6563], ["S", "2i", 0.0629, 0.5564, 0.7621], ["S", "2i", 0.2458, 0.3478, 0.4885], ["S", "2i", 0.2421, 0.1328, 0.8468], ["S", "2i", 0.253, 0.1307, 0.149], ["S", "2i", 0.2548, 0.7884, 0.3431], ["S", "2i", 0.2522, 0.673, 0.0277], ["S", "2i", 0.2543, 0.9326, 0.6019], ["S", "2i", 0.4286, 0.5513, 0.7616]], "relaxed_in": "r²SCAN", "starting_structure": "a guess, made by putting other elements into another crystal's structure, and relaxing or resizing it with learned potentials"}, "values": {"band_gap_eV": 2.71, "gap_type": "direct", "valence_top_at": "Γ", "conduction_bottom_at": "Γ", "least_direct_gap_eV": 2.71, "band_gap_with_spin_orbit_eV": 2.71}, "ground_state": {"method": "r²SCAN", "program": "dft", "energy_above_hull_meV_per_atom": 69, "band_gap_eV": 2.13, "magnetic_order": "none"}, "notes_on_the_results": {"notes": ["The valence bands are as high at the zone-boundary point k = (0.5, −0.5, 0), to within 0.01 eV.", "Spin–orbit coupling doesn't change the gap in r²SCAN on this structure, and so is taken not to change HSE06's."]}, "run_times": {"this_property": ["HSE06 single point with band energies (28 atoms, 18 k-points, bands at 7 k-points): 35 s on 32 vCPUs (AMD EPYC).", "r²SCAN+SOC single point with band energies (28 atoms, 16 k-points, with a search for the band edges over many further k-points): 27 s on 16 vCPUs (AMD EPYC).", "Together these used 26 vCPU-minutes.", "Of these, the runs added for a study of the band edges with spin–orbit coupling (methods run: r²SCAN+SOC) used 7.2 vCPU-minutes.", "A calculation may also rest on runs that weren't added for it."]}}